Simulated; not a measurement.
{"property": "local vibrational modes of a defect", "host": "hafnon, HfSiO₄", "formula": "HfSiO4", "defect": "Si on a site of Hf paired with Si on a site of Hf", "symbol": "Si_Hf–Si_Hf", "charge": "+2", "space_group_of_the_host": "I4_1/amd", "series": ["Local modes of Si on a site of Hf paired with another defect, in hafnon, HfSiO₄", "Local modes of Si_Hf–Si_Hf in hafnon, HfSiO₄, by charge", "Local modes of Si_Hf–Si_Hf(+2) across hosts"], "method": "Every value is calculated by DFT, and not measured, in the plane-wave PAW program VASP 6.6.1, and is in the meta-GGA r²SCAN unless it's under another method's name. The cell has 96 sites, on the lattice of r²SCAN in our DFT code, with one mean-value k-point, a cutoff of 500 eV and the PAW files Hf_sv_GW, O_GW_new and Si. Its charge has a uniform background, and its forces no correction for that. Each run began with a rough one in PBEsol, from neutral atoms, whose mismatch in charge can set off a BRMIX warning there. The form and spin that it starts from were the lowest at this charge in HSE06, in a search of many sites, shapes and spins in our DFT code, on an earlier build, in which this charge is stable for some Fermi levels. That leaves out states whose carrier spreads into the host's bands. Such a search misses a lower form in about 4% of cases. r²SCAN relaxed that start, and moved each light atom (Si#2 and Si#1) by ±0.02 Å along three axes. The other force constants began as the perfect supercell's in r²SCAN, with guessed springs for new bonds. Those that a local mode needs were then calculated, by further moves along it, until at least 95% of it lay along calculated moves. That analysis is by our own code. To compare methods, the screened hybrid HSE06 and the GGAs PBEsol and RPBE were each set to relax the defect in that cell, and to move it there along the highest of those modes, up to three (only the highest of a degenerate set), allowing for a small change in their shape. All keep that one lattice. Each method's own would change its values. There is no dispersion term, spin–orbit coupling, temperature or zero-point expansion of the lattice.", "lab_check": "For modes of heavier atoms, r²SCAN passed a check against 45 measured lines in semiconductors, with none in an oxide. It found no mode for one. Its harmonic values of the rest were 2.0% off on average and 9% at worst, and its changes between defects in one host were 8% off, with the right sign in 269 of the 270 that were over 3%. HSE06 was about 2% off, and PBEsol and RPBE 3 to 4% too low. Over both H and heavier atoms, 45 isotope shifts were 4.6% off. Most of the measured lines were read in abstracts, reviews and tables, and no mode in a gap of the host's bands was among them.", "known_error": "In 95 defects in oxides, nitrides and other crystals with wide gaps, a cell of about twice this size changed local modes by 0.5% on average and 2.6% at most, but for one that relaxed otherwise. A 2×2×2 k-mesh changed those of about 120 defects by 0.2% on average and 3% at most. Harder PAW files at 950 eV changed 115 defects' modes by 0.5% on average and 7% at most. Moving every atom changed three defects' by at most 0.2%. A mode near a band's edge can count as local in one cell and not in another, and one can be missed if it's weakly localised, above all in a gap, or if it lies mostly on a displaced neighbour. Under 1,000 cm⁻¹ HSE06's values, which come from its forces, are now and then rough. ", "definitions": "A local mode here lies outside the perfect crystal's phonon bands (over 1% above their top, or in a gap and 2.5% clear of them), and has at least 30% of its kinetic energy on the light atoms and their neighbours. The defect's other atoms may have modes of their own, which are given apart, and only where they were calculated and lie over 2% above the bands. The point group is that of the atoms within about 3 Å of the defect, to 0.05 Å. Modes that it makes degenerate are given as one, at their mean, since the cell's shape and its k-points can split them, and can lower the point group too. Wavenumbers are harmonic unless they're called anharmonic, and are for each element's commonest isotope. Whether a mode shows in infrared absorption or Raman scattering isn't calculated. A light atom's force constants and own wavenumbers are with every other atom held, along its three principal axes, and aren't lines of a spectrum. Its quartiles are those of the wavenumbers among which its kinetic energy along that axis is shared once all atoms move. Inside the host's bands these are rough, since they rest mostly on the perfect crystal's force constants, and are no sharp lines. A small v is a vacancy.", "notes": ["It may have further local modes, whose calculation didn't settle."], "structure_in_r²SCAN": {"shape": "One Si lies between the sites, with 4 O at 1.60 to 1.72 Å. One Si lies between the sites, with 4 O at 1.60 to 1.68 Å. An 8-fold site of Hf is empty, 5.04 Å from the Si and 2.02 Å from the Si. An 8-fold site of Hf is empty, 1.83 Å from the Si and 2.10 Å from the Si. The two empty sites are 3.61 Å apart. Those two atoms are 3.88 Å apart.", "point_group": "C1", "atoms_Å": {"Si#1": "0.000 0.000 0.000", "Si#2": "2.782 -2.342 -1.354", "O#3": "2.405 -1.496 -2.655", "O#4": "-0.998 -1.244 -0.101", "O#5": "3.096 -1.481 -0.042", "O#6": "1.026 0.579 -1.092", "O#7": "0.919 -0.069 1.354", "O#8": "4.075 -3.381 -1.589", "O#9": "1.460 -3.344 -1.095", "O#10": "-0.823 1.471 0.334", "Si#11": "1.101 1.934 -2.066", "Si#12": "4.370 -4.656 -0.537", "O#13": "4.307 0.709 -1.629", "Si#14": "1.039 -1.375 -3.559", "Si#15": "-2.322 -1.392 0.957", "O#16": "4.531 -0.127 -4.106", "O#17": "6.419 -1.271 -2.504"}, "largest_force_left_eV/Å": 0.01}, "electrons_in_r²SCAN": {"net_spin_μB": 2, "moments_in_the_atoms'_spheres_μB": {"O#13": 0.62, "O#16": 0.33, "O#17": 0.41}, "least_gap_within_one_spin_at_the_k_point_eV": 0.41, "energies_of_other_net_spins_above_it_unrelaxed_eV": {"0 μB, with every electron paired (opposed spins weren't tried, and may lie lower)": 0.6, "4 μB": 5.68}}, "top_of_the_host's_phonon_bands_in_r²SCAN": "1117 cm⁻¹, from the force constants of a perfect cell of 180 sites. Those lack the long-range field of the longest longitudinal optical waves, which may lie higher, or in a gap. Without that field a gap among the optical bands can also close, and a mode in it then isn't listed.", "local_modes": [{"r²SCAN_wavenumber_cm⁻¹": 753, "degeneracy": 1, "lies": "in the gap between the host's phonon bands, from 681 to 877 cm⁻¹", "shares_of_its_kinetic_energy": {"O#4": 0.17, "Si#15": 0.14, "Si#1": 0.1, "Si#2": 0.09, "O#7": 0.05, "O#9": 0.05, "O#10": 0.04, "O#5": 0.03, "O#13": 0.02}, "moves_for_a_longest_of_1": {"Si#1": "-0.21 -0.53 -0.18", "Si#2": "-0.45 -0.25 -0.16", "O#3": "-0.08 0.01 -0.09", "O#4": "-0.77 0.16 0.62", "O#5": "-0.34 0.20 -0.07", "O#6": "0.09 -0.21 0.24", "O#7": "0.14 0.52 -0.11", "O#8": "0.15 0.07 -0.19", "O#9": "0.33 -0.11 -0.42", "O#10": "-0.19 0.43 0.16", "Si#11": "0.01 0.16 -0.09", "Si#12": "0.01 -0.10 0.13", "O#13": "-0.02 -0.27 -0.23", "Si#14": "0.14 -0.02 0.06", "Si#15": "0.56 0.03 -0.39"}, "changes_of_bonds_with_those_moves": {"Si#2–O#5": 0.34, "Si#2–O#8": 0.27, "Si#2–O#9": -0.73, "Si#1–O#4": -0.24, "Si#1–O#7": 0.21, "Si#1–O#10": 0.88}, "isotopes_in_r²SCAN": [{"change": "³⁰Si in place of ²⁸Si at Si#2 and Si#1", "wavenumber_cm⁻¹": 748, "shift_cm⁻¹": -4.9}], "by_method_cm⁻¹": {"r²SCAN": 753, "HSE06": 760, "PBEsol": 728, "RPBE": 735}, "methods'_range_as_%_of_their_mean": 4.3}, {"r²SCAN_wavenumber_cm⁻¹": 748, "degeneracy": 1, "lies": "in the gap between the host's phonon bands, from 681 to 877 cm⁻¹", "shares_of_its_kinetic_energy": {"Si#2": 0.2, "Si#12": 0.14, "O#8": 0.11, "Si#14": 0.1, "O#13": 0.08, "O#3": 0.07, "O#5": 0.04}, "moves_for_a_longest_of_1": {"Si#1": "0.07 -0.12 -0.17", "Si#2": "-0.40 0.92 -0.02", "O#3": "-0.64 -0.50 0.00", "O#4": "-0.06 0.07 0.13", "O#5": "0.48 -0.39 -0.07", "O#6": "-0.11 0.19 0.06", "O#7": "-0.03 0.22 0.02", "O#8": "0.31 0.50 -0.80", "O#9": "0.09 0.16 0.13", "O#10": "0.07 0.09 0.15", "Si#11": "-0.01 -0.11 0.08", "Si#12": "0.03 -0.61 0.56", "O#13": "0.08 0.63 0.55", "Si#14": "0.58 0.02 0.45", "Si#15": "0.06 -0.01 -0.04", "O#16": "0.03 0.01 -0.04", "O#17": "-0.05 0.00 -0.03"}, "changes_of_bonds_with_those_moves": {"Si#2–O#3": -0.7, "Si#2–O#5": -0.58, "Si#2–O#8": 0.92, "Si#1–O#6": -0.16, "Si#1–O#10": 0.24}, "isotopes_in_r²SCAN": [{"change": "³⁰Si in place of ²⁸Si at Si#2 and Si#1", "wavenumber_cm⁻¹": 743, "shift_cm⁻¹": -5.3}], "by_method_cm⁻¹": {"r²SCAN": 748, "HSE06": 755, "PBEsol": 711, "RPBE": 723}, "methods'_range_as_%_of_their_mean": 5.9}, {"r²SCAN_wavenumber_cm⁻¹": 741, "degeneracy": 1, "lies": "in the gap between the host's phonon bands, from 681 to 877 cm⁻¹", "shares_of_its_kinetic_energy": {"Si#2": 0.16, "O#9": 0.12, "O#4": 0.09, "Si#15": 0.08, "Si#1": 0.06, "O#8": 0.05, "O#10": 0.03, "Si#12": 0.03, "O#7": 0.03}, "moves_for_a_longest_of_1": {"Si#1": "-0.19 -0.48 -0.09", "Si#2": "0.81 0.29 0.00", "O#3": "0.00 0.00 0.09", "O#4": "-0.68 0.10 0.55", "O#5": "0.26 -0.21 0.06", "O#6": "0.15 -0.25 0.20", "O#7": "0.10 0.43 -0.10", "O#8": "-0.42 -0.06 0.47", "O#9": "-0.60 0.13 0.79", "O#10": "-0.24 0.44 0.13", "Si#11": "0.02 0.21 -0.16", "Si#12": "0.00 0.23 -0.33", "O#13": "0.00 0.09 0.06", "Si#14": "-0.02 0.01 -0.10", "Si#15": "0.50 -0.01 -0.35"}, "changes_of_bonds_with_those_moves": {"Si#2–O#5": -0.33, "Si#2–O#8": -0.8, "Si#2–O#9": 1.33, "Si#1–O#4": -0.18, "Si#1–O#7": 0.12, "Si#1–O#10": 0.85}, "isotopes_in_r²SCAN": [{"change": "³⁰Si in place of ²⁸Si at Si#2 and Si#1", "wavenumber_cm⁻¹": 735, "shift_cm⁻¹": -5.4}], "by_method_cm⁻¹": {"r²SCAN": 741, "HSE06": 746, "PBEsol": 719, "RPBE": 725}, "methods'_range_as_%_of_their_mean": 3.7}, {"r²SCAN_wavenumber_cm⁻¹": 708, "degeneracy": 1, "lies": "in the gap between the host's phonon bands, from 681 to 877 cm⁻¹, but so near them that the longest longitudinal optical waves, which the cell lacks, may reach it", "shares_of_its_kinetic_energy": {"Si#11": 0.25, "Si#1": 0.21, "O#6": 0.17, "O#10": 0.06, "O#7": 0.04, "O#4": 0.02, "O#8": 0.02}, "moves_for_a_longest_of_1": {"Si#1": "0.53 -0.15 -0.62", "Si#2": "0.11 -0.13 -0.06", "O#3": "0.08 -0.02 -0.04", "O#4": "0.26 0.24 0.11", "O#5": "-0.07 -0.02 -0.02", "O#6": "-0.55 0.84 0.05", "O#7": "-0.19 0.39 -0.14", "O#8": "-0.23 0.01 0.27", "O#9": "0.03 0.03 0.03", "O#10": "-0.18 0.41 0.34", "Si#11": "-0.02 -0.73 0.55", "Si#12": "0.01 0.13 -0.18", "O#13": "0.03 0.01 0.04", "Si#14": "-0.06 0.03 0.03", "Si#15": "-0.13 -0.05 0.00", "O#17": "-0.05 0.00 0.03"}, "changes_of_bonds_with_those_moves": {"Si#2–O#8": -0.39, "Si#1–O#4": -0.18, "Si#1–O#6": -0.78, "Si#1–O#10": 1.01}, "direction_of_Si#1's_move": "42° from the c axis", "isotopes_in_r²SCAN": [{"change": "³⁰Si in place of ²⁸Si at Si#2 and Si#1", "wavenumber_cm⁻¹": 703, "shift_cm⁻¹": -5.1}]}], "light_atoms_in_r²SCAN": [{"atom": "Si#2", "neighbours_Å": {"O#3": 1.597, "O#5": 1.601, "O#8": 1.676, "O#9": 1.679}, "principal_axes": [{"axis": "0.40 -0.04 0.91", "force_constant_eV/Å²": 57.9, "own_wavenumber_cm⁻¹": 750, "quartiles_cm⁻¹": [340, 750, 1090]}, {"axis": "-0.11 0.99 0.09", "force_constant_eV/Å²": 43.1, "own_wavenumber_cm⁻¹": 647, "quartiles_cm⁻¹": [300, 550, 770]}, {"axis": "0.91 0.14 -0.39", "force_constant_eV/Å²": 32.2, "own_wavenumber_cm⁻¹": 559, "quartiles_cm⁻¹": [230, 500, 740]}]}, {"atom": "Si#1", "neighbours_Å": {"O#4": 1.598, "O#6": 1.607, "O#7": 1.638, "O#10": 1.718}, "principal_axes": [{"axis": "-0.69 -0.71 0.14", "force_constant_eV/Å²": 66.1, "own_wavenumber_cm⁻¹": 801, "quartiles_cm⁻¹": [370, 740, 1100]}, {"axis": "0.24 -0.03 0.97", "force_constant_eV/Å²": 40.2, "own_wavenumber_cm⁻¹": 625, "quartiles_cm⁻¹": [240, 480, 900]}, {"axis": "-0.68 0.70 0.19", "force_constant_eV/Å²": 26.5, "own_wavenumber_cm⁻¹": 508, "quartiles_cm⁻¹": [220, 420, 670]}]}], "bonds_by_method_Å": {"mean from Si#2 to O#3 and O#5": {"r²SCAN": 1.599, "HSE06": 1.597, "PBEsol": 1.609, "RPBE": 1.611}, "mean from Si#1 to O#4, O#6 and O#7": {"r²SCAN": 1.614, "HSE06": 1.612, "PBEsol": 1.627, "RPBE": 1.628}}, "host_crystal": {"primitive_cell_Å": ["3.2906 3.2906 2.9854", "-3.2906 -3.2906 2.9854", "3.2906 -3.2906 -2.9854"], "supercell_matrices": {"96 sites": [[-2, 0, 0], [0, 0, -2], [-2, -2, -2]]}}, "run_times": ["r²SCAN relaxation, force constants and local modes, in VASP, in the small cell (96 atoms): 23,132 s on 32 vCPUs (AMD EPYC).", "HSE06 relaxation and displacements, in VASP, in the small cell (96 atoms): 22,803 s on 32 vCPUs (AMD EPYC).", "PBEsol relaxation and displacements, in VASP, in the small cell (96 atoms): 2,203 s on 16 vCPUs (AMD EPYC).", "RPBE relaxation and displacements, in VASP, in the small cell (96 atoms): 3,465 s on 16 vCPUs (AMD EPYC).", "r²SCAN single point at another spin, in VASP, in the small cell, 2 runs (96 atoms): 312 to 504 s each on 16 vCPUs (AMD EPYC)."]}